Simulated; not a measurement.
{"material": "amorphous Si₆₉Al₃₁ oxide", "family": "silicate, aluminate and oxynitride glasses", "design": {"Al": 31, "Mg": 0, "Sr": 0, "La": 0, "Y": 0, "Sc": 0, "Ta": 0, "Ti": 0, "nitrogen": 0}, "nominal_atomic_percent": {"Si": 24.25, "Al": 10.9, "O": 64.85}, "method": "One small cell of this glass, which a learned potential quenched from the melt. r²SCAN in the DFT code relaxed the atoms without spin, in a cell whose volume the potential had set, and HSE06 was run on the result. A gap lies between a cell's highest filled and lowest empty levels at Γ, so tail and defect states count. The formation energy is from the elements' crystals and O₂ and N₂ molecules, with no correction. The quench is many orders of magnitude faster than any real melt's, and the glass has no hydrogen or pores, so a deposited film may be denser or lighter. This composition may crystallise or unmix when it is really melted.", "check_against_measurements": "None of these values has been checked against measurements.", "atoms_in_the_cell": {"Al": 8, "O": 50, "Si": 19}, "shows_crystalline_order": false, "formation_energy_ev_per_atom": -2.955, "r2scan_gap_ev": 4.475, "hse06_gap_ev": 5.581, "relaxation": {"converged": true, "steps": 5, "energy_change_ev": -0.087, "largest_force_left_ev_per_angstrom": 0.024}, "structure_from_the_learned_potential": {"cubic_cell_side_angstrom": 10.38, "positions_angstrom": {"Al": [[4.185, 3.031, 0.636], [2.973, 4.684, 8.352], [10.336, 8.957, 3.815], [0.354, 6.297, 2.104], [4.158, 8.581, 2.903], [9.135, 8.85, 1.055], [3.54, 2.593, 3.188], [0.143, 1.661, 9.057]], "O": [[9.793, 8.421, 5.345], [4.078, 0.837, 7.898], [9.654, 3.295, 2.834], [2.672, 3.729, 9.848], [7.298, 8.981, 5.074], [2.612, 2.737, 1.621], [3.546, 9.234, 4.396], [6.817, 6.183, 10.353], [9.012, 0.933, 9.255], [3.106, 1.48, 4.358], [3.066, 9.418, 1.74], [6.1, 5.455, 3.294], [2.188, 4.056, 6.977], [8.062, 6.994, 6.724], [6.571, 2.979, 3.949], [0.928, 7.914, 2.617], [8.052, 9.075, 10.132], [0.136, 2.686, 0.416], [2.516, 6.308, 8.483], [0.032, 2.904, 7.897], [5.88, 4.725, 5.898], [2.979, 8.933, 8.525], [8.696, 9.108, 2.82], [1.065, 10.24, 4.008], [3.768, 4.291, 3.397], [4.422, 7.162, 9.938], [7.711, 2.279, 1.505], [4.752, 4.844, 0.947], [8.262, 4.701, 4.713], [8.662, 4.513, 0.638], [0.305, 9.676, 0.969], [7.597, 4.7, 7.87], [1.108, 5.039, 1.183], [6.509, 0.325, 8.686], [5.924, 8.667, 2.778], [0.209, 3.483, 5.24], [9.257, 6.981, 1.18], [5.013, 4.924, 8.591], [10.127, 5.298, 6.962], [5.098, 2.245, 9.858], [6.907, 0.579, 3.318], [2.193, 10.342, 6.384], [5.93, 2.651, 7.481], [1.601, 0.767, 8.877], [8.432, 9.446, 7.461], [9.126, 6.336, 9.093], [0.009, 5.663, 3.64], [1.854, 7.688, 0.206], [3.901, 6.861, 2.598], [5.024, 2.225, 2.12]], "Si": [[8.76, 5.833, 7.592], [7.147, 9.375, 3.505], [4.581, 5.448, 2.673], [8.423, 8.487, 6.164], [9.087, 3.145, 1.346], [6.687, 4.499, 4.482], [1.551, 3.605, 0.696], [9.74, 4.301, 4.142], [8.013, 10.125, 8.889], [2.918, 7.571, 9.354], [0.586, 3.893, 6.779], [5.294, 5.837, 10.049], [6.14, 4.227, 7.423], [1.635, 8.834, 1.355], [2.495, 0.026, 4.769], [2.668, 0.041, 7.921], [8.43, 6.016, 0.111], [5.412, 1.471, 8.505], [6.576, 1.992, 2.673]]}}, "structure_relaxed_by_dft": {"cubic_cell_side_angstrom": 10.38, "positions_angstrom": {"Al": [[4.187, 3.018, 0.645], [2.926, 4.7, 8.34], [10.363, 8.947, 3.849], [0.349, 6.306, 2.101], [4.182, 8.578, 2.919], [9.149, 8.866, 1.073], [3.53, 2.577, 3.214], [0.134, 1.651, 9.004]], "O": [[9.81, 8.444, 5.383], [4.063, 0.864, 7.89], [9.625, 3.314, 2.836], [2.645, 3.725, 9.835], [7.304, 9.029, 5.087], [2.618, 2.732, 1.618], [3.595, 9.227, 4.416], [6.817, 6.174, 10.333], [8.989, 0.959, 9.247], [3.125, 1.467, 4.388], [3.08, 9.411, 1.766], [6.098, 5.449, 3.326], [2.188, 4.067, 6.95], [8.042, 7.0, 6.687], [6.571, 2.96, 3.952], [0.931, 7.904, 2.624], [8.055, 9.1, 10.162], [0.13, 2.697, 0.412], [2.48, 6.318, 8.496], [0.026, 2.92, 7.871], [5.851, 4.687, 5.899], [3.008, 8.942, 8.541], [8.717, 9.093, 2.842], [1.113, 10.214, 3.986], [3.769, 4.28, 3.407], [4.412, 7.152, 9.953], [7.697, 2.316, 1.482], [4.762, 4.835, 0.956], [8.248, 4.671, 4.763], [8.684, 4.532, 0.613], [0.32, 9.678, 0.973], [7.596, 4.702, 7.852], [1.123, 5.029, 1.217], [6.492, 0.302, 8.707], [5.95, 8.639, 2.789], [0.24, 3.504, 5.211], [9.254, 6.987, 1.149], [4.997, 4.915, 8.585], [10.118, 5.309, 6.924], [5.102, 2.258, 9.855], [6.928, 0.57, 3.255], [2.186, 10.317, 6.382], [5.954, 2.632, 7.489], [1.589, 0.759, 8.862], [8.434, 9.432, 7.491], [9.114, 6.354, 9.05], [10.302, 5.694, 3.628], [1.861, 7.704, 0.221], [3.917, 6.852, 2.598], [5.017, 2.211, 2.122]], "Si": [[8.747, 5.841, 7.549], [7.161, 9.368, 3.509], [4.587, 5.441, 2.693], [8.423, 8.505, 6.167], [9.084, 3.16, 1.336], [6.676, 4.473, 4.498], [1.552, 3.604, 0.702], [9.719, 4.314, 4.146], [8.005, 10.126, 8.904], [2.91, 7.577, 9.365], [0.59, 3.909, 6.756], [5.285, 5.829, 10.048], [6.136, 4.21, 7.423], [1.648, 8.846, 1.379], [2.524, 10.38, 4.778], [2.671, 0.035, 7.911], [8.434, 6.029, 0.074], [5.407, 1.46, 8.507], [6.578, 1.995, 2.66]]}}, "run_times": ["a learned potential's quench at 7 K/ps in LAMMPS, 4 melts to a run, 4 runs (401 atoms): 3,141 to 5,844 s each on 4 vCPUs (AMD EPYC, Intel Xeon).", "a learned potential's quench of 6 small cells in LAMMPS (77 atoms): 320 s on 4 vCPUs (AMD EPYC).", "r²SCAN relaxation, 6 runs (77 to 82 atoms): 15 to 57 s each on 16 vCPUs (AMD EPYC, Intel Xeon).", "r²SCAN single point, 6 runs (77 to 82 atoms): 5 to 10 s each on 16 vCPUs (AMD EPYC, Intel Xeon).", "HSE06 single point, 6 runs (77 to 82 atoms): 10 to 32 s each on 16 vCPUs (AMD EPYC, Intel Xeon)."]}